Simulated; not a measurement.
{"formula": "Pd3Sn2S2", "space_group": "I2_13", "property": "plasma frequency and Fermi velocity", "method": {"name": "r²SCAN", "program": "The DFT code and BoltzTraP2 26.3.1", "known_error": "In our tests on 28 metals, its plasma frequencies missed the measured ones by 13% in the median and were mostly too high, most of all in the magnets Fe and FeSn, at 1.7 and 2.6 times the measured."}, "notes": ["BoltzTraP2 interpolated the bands from 2203 irreducible k-points. The sums over the Fermi surface are at 300 K, without spin–orbit coupling. The plasma frequency is Drude's, unscreened. All electrons are taken to have one mean free path λ, which isn't calculated. Correlations that make electrons heavier are left out."], "caution": "The crystal's structure or ground state is in some doubt; see the notes after the results.", "structure": {"cell": {"a": 8.224}, "sites": [["Pd", "12b", 0.2883, 0, 0.25], ["Sn", "8a", -0.0029, -0.0029, -0.0029], ["S", "8a", 0.2815, 0.2815, 0.2815]], "relaxed_in": "r²SCAN", "starting_structure": "a guess, made by putting other elements into another crystal's structure, and relaxing or resizing it with learned potentials"}, "values": {"plasma_frequency_eV": 2.07, "rms_fermi_velocity_1e5_m_per_s": 2.95, "resistivity_times_mean_free_path_1e-16_ohm_m2": 38.0}, "ground_state": {"method": "r²SCAN", "program": "dft", "energy_above_hull_meV_per_atom": 86, "magnetic_order": "none"}, "notes_on_the_results": {"notes": ["On their own k-mesh, these sums have 0.38 states per eV and atom at the Fermi level.", "The remaining notes are on the crystal's structure and ground state.", "Learned potentials relaxed some other structures of this formula and put them higher, and DFT didn't calculate them, so one may still be lower."]}, "run_times": {"this_property": ["r²SCAN single point with band energies (14 atoms, 6×6×6 k-mesh, bands at 23 k-points): 14 s on 4 vCPUs (AMD EPYC).", "r²SCAN single point with band energies, 12 runs (14 atoms, 6×6×6 k-mesh): from 12 s (bands at 45 k-points) to 69 s (bands at 735 k-points) on 16 vCPUs, summing to 8.4 min.", "BoltzTraP2, band interpolation and Boltzmann transport, 6 runs (14 atoms): from 4 s (6 bands, 23 irreducible k-points) to 43 s (5 bands, 2,203 irreducible k-points) on 4 vCPUs (AMD EPYC), summing to 67 s.", "Together these used 2.3 vCPU-hours."]}}